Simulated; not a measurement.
{"title": "Diffusion of B through Au, as an interstitial", "series": ["B in elemental metals, between the sites", "Light impurities in Au, between the sites"], "method": "Plane-wave PAW DFT in VASP 6.6.1, in a neutral periodic cell of the ideal crystal, of fixed size, with no spin–orbit coupling. The supercells have no spin, though PBEsol tested the guest's main structures for a moment. The learned potentials PET-MAD-S 1.6 and PET-OMat-S 1.0 proposed structures and shaped the optimiser's steps, and give none of the values. r²SCAN relaxed them with quicker settings: a coarse 2×2×2 k-mesh, a smearing of 0.2 eV, a cutoff of 400 eV, and softer PAW datasets, some with fewer semicore shells. Those also gave the guest's force constants, by central differences with the host held still. Its final energies are single points at 500 eV, with the recommended or harder datasets, on a 5×5×5 mesh in the coarse mesh's density (Harris's energy), extrapolated from a smearing of 0.1 eV to none. For those each structure was given any symmetry that it had within 0.1 Å, and stretched to those datasets' lattice, which was relaxed at 800 eV. r²SCAN+rVV10, PBEsol and RPBE gave single points at those structures on the coarse mesh, stretched to each one's own lattice (for r²SCAN+rVV10 only to first order, by the pressure), and take r²SCAN's correction for the mesh and its force constants. Each relaxed its own gases and elements.", "search": "Between them the potentials found 4 forms and tried 31 paths. r²SCAN's runs on those that could matter numbered 4 for single points, 1 for relaxations and 1 for searches for saddles. Each new saddle that converged was followed down to its ends. Twenty random cases were searched again, harder and from another seed but with the same potentials. They gave no path that was over 0.02 eV (1%) lower. The guest may push out a host atom that stays near, but the crystal has no other defect. In a real film, grain boundaries are often much faster than the lattice.", "definitions": "A migration barrier is the highest saddle of the lowest path found on which the guest can travel without end in those directions, over its lowest form. Directions are on the conventional cell's three axes. The diffusivity is a lone interstitial's, from harmonic transition-state theory for each hop found, summed over the crystal's network of them. It counts only the guest's own vibrations, and leaves out the host's, tunnelling, recrossing, expansion, melting and changes of phase. The theory fails where a barrier is under a few kT, and an error of 0.1 eV is 0.75 decades at 400 °C. The activation energy and D₀ are those of the tangent to ln D against 1/kT. The permeability is the interstitials' steady flux times a film's thickness, with 1 bar of each named gas on one side and no guest on the other. It assumes a dilute solution, surfaces in equilibrium with the gases, and that no compound of the guest forms, so under a reactive gas it's only a coefficient, to be scaled down to the guest's real activity. A relaxation volume is the defect's swelling of the crystal at a fixed shape: the rise in the cell's pressure times its volume, over the bulk modulus for an even scaling of the perfect crystal. A free crystal's can differ much where the crystal is anisotropic or its atoms shift under pressure, and a small one even in sign. The strain energy is roughly what the even swelling would release, and hasn't been taken off.", "known_errors": "The main method was set against measurements of B, C, N or O in metals, few of which are the metals of chips: 17 activation energies were off by 11% on average (0.16 eV, at worst 0.59, and 8 too high), and their changes between hosts by 43%, with the right sign in 26 of the 27 large ones; 14 diffusivities were off by 1.3 decades on average (at worst 2.8, and 2 too high). That missed our marks for the diffusivities. Any other quantity here is unchecked. In tests, a still finer mesh moved barriers by up to 0.04 eV (3%) in eight cases, harder datasets at 600 eV by up to 0.01 eV (1%) in six, and a self-consistent density by as much in five. The fine mesh's own correction can be 0.2 eV (about 10%), so the path that the coarse one chose may not be quite the lowest. The cell's size wasn't tested. Relaxation volumes come from the coarse mesh, and were up to 12% off for five interstitials, and probably about 20% for copper's vacancy, though one doubtful test gave 50%. A hop that seemed to lie well under the highest had only one single point, which can miss its top.", "host": {"name": "Au", "structure": "face-centred cubic", "space_group": "Fm-3m (225)", "r²SCAN lattice constants, Å": [4.127, 4.127, 4.127], "r²SCAN bulk modulus, under a uniform stretch with no relaxation, GPa": 154, "supercell": "108 sites, about 12 Å or more from their images"}, "traps": "In r²SCAN, a vacancy binds this guest by 0.17 eV. Such traps lower the effective diffusivity, but not the steady permeation by interstitials.", "values": {"migration barrier in all three dimensions, eV": {"static": {"r²SCAN": 0.63, "r²SCAN+rVV10": 0.65, "PBEsol": 0.74, "RPBE": 0.63}, "with zero-point energies": {"r²SCAN": 0.61, "r²SCAN+rVV10": 0.64, "PBEsol": 0.72, "RPBE": 0.61}}, "agreement": "r²SCAN, r²SCAN+rVV10, PBEsol and RPBE put the lowest static barrier from 0.63 to 0.74 eV, a spread of 17% of r²SCAN's value.", "diffusivity": {"log₁₀ D, with D in m²/s": {"100 °C": {"r²SCAN": -14.6, "r²SCAN+rVV10": -15.0, "PBEsol": -16.1, "RPBE": -14.6}, "400 °C": {"r²SCAN": -10.8, "r²SCAN+rVV10": -11.0, "PBEsol": -11.7, "RPBE": -10.8}, "800 °C": {"r²SCAN": -9.1, "r²SCAN+rVV10": -9.2, "PBEsol": -9.6, "RPBE": -9.1}}, "activation energy at 400 °C, eV": {"r²SCAN": 0.63, "r²SCAN+rVV10": 0.65, "PBEsol": 0.74, "RPBE": 0.63}, "log₁₀ D₀ at 400 °C, with D₀ in m²/s": {"r²SCAN": -6.1, "r²SCAN+rVV10": -6.1, "PBEsol": -6.1, "RPBE": -6.1}}, "log₁₀ of the permeability, in atoms m⁻¹ s⁻¹": {"under B₂H₆ and H₂": {"100 °C": {"r²SCAN": -5.1, "r²SCAN+rVV10": -3.9, "PBEsol": -1.5, "RPBE": -3.5}, "400 °C": {"r²SCAN": 9.7, "r²SCAN+rVV10": 10.3, "PBEsol": 11.6, "RPBE": 10.5}, "800 °C": {"r²SCAN": 16.7, "r²SCAN+rVV10": 17.0, "PBEsol": 17.9, "RPBE": 17.2}}}}, "the lowest form, in r²SCAN": {"form": "The guest lies 2.06 Å from the nearest site, which is one of Au.", "guest's nearest atoms' distances, Å": {"Au": [2.18, 2.18, 2.18, 2.18, 2.18, 2.18]}, "guest's Bader charge, e": 0.44, "guest's Bader volume, Å³": 5.9, "quanta of the guest's vibrations, meV": [57, 57, 57], "relaxation volume, Å³": 8.9, "strain energy of the fixed cell, eV": 0.02, "atoms around the guest (x y z from it, Å)": "Au 0.00 0.00 -2.18; Au 0.00 0.00 2.18; Au -2.18 0.00 0.00; Au 2.18 0.00 0.00; Au 0.00 -2.18 0.00; Au 0.00 2.18 0.00; Au -2.08 -2.08 -2.08; Au -2.08 2.08 -2.08"}, "the highest saddle for travel in all three dimensions, in r²SCAN": {"on a hop in which": "the guest moves 1.74 Å", "form": "The guest lies 1.69 Å from the nearest site, which is one of Au.", "guest's nearest atoms' distances, Å": {"Au": [2.05, 2.05, 2.05, 2.28]}, "guest's Bader charge, e": 0.68, "guest's Bader volume, Å³": 6.1, "quanta of the guest's vibrations across the path, meV": [73, 73], "relaxation volume, Å³": 11.5, "strain energy of the fixed cell, eV": 0.03, "atoms around the guest (x y z from it, Å)": "Au -0.80 -0.80 1.71; Au 1.71 -0.80 -0.80; Au -0.80 1.71 -0.80; Au 1.31 1.31 1.31; Au -0.60 -0.60 -2.67; Au -2.67 -0.60 -0.60; Au -0.60 -2.67 -0.60; Au 1.45 1.45 -2.73; Au -2.73 1.45 1.45; Au 1.45 -2.73 1.45"}, "path": {"about": "These hops can be repeated without end, with any steps between forms that differ by under 0.35 Å, which are taken to have no barrier and aren't listed. Energies here are r²SCAN's with the quicker settings, which can be 0.1 eV or more off, over form A, which is the lowest. A form with no energy wasn't fully relaxed in DFT, and its shape may be a learned potential's.", "forms": {"A": {"energy, eV": 0.0, "form": "The guest lies 2.06 Å from the nearest site, which is one of Au.", "guest's nearest atoms' distances, Å": {"Au": [2.18, 2.18, 2.18, 2.18, 2.18, 2.18]}}, "B": {"energy, eV": null, "form": "The guest lies 1.75 Å from the nearest site, which is one of Au.", "guest's nearest atoms' distances, Å": {"Au": [2.04, 2.04, 2.04, 2.05]}}}, "hops": [{"from": "A", "to": "B", "in which": "the guest moves 1.74 Å", "top, eV": 0.53}, {"from": "B", "to": "A", "in which": "the guest moves 1.74 Å", "top, eV": 0.53}]}, "run_times": ["a perfect crystal, relaxed in r²SCAN in VASP, 4 runs (1 to 12 atoms): 52 to 417 s each on 32 vCPUs (AMD EPYC, Intel Xeon).", "a perfect crystal, relaxed in PBEsol in VASP, 3 runs (1 to 12 atoms): 42 to 209 s each on 32 vCPUs (AMD EPYC, Intel Xeon).", "a perfect crystal, relaxed in RPBE in VASP, 3 runs (1 to 12 atoms): 50 to 324 s each on 32 vCPUs (AMD EPYC).", "a perfect crystal, relaxed in r²SCAN+rVV10 in VASP, 3 runs (1 to 12 atoms): 89 to 400 s each on 32 vCPUs (AMD EPYC, Intel Xeon).", "a reference gas, relaxed in r²SCAN in VASP, with its vibrations, 2 runs (2 to 8 atoms): 197 to 926 s each on 16 vCPUs (AMD EPYC).", "a reference gas, relaxed in PBEsol in VASP, with its vibrations, 2 runs (2 to 8 atoms): 195 to 347 s each on 16 vCPUs (AMD EPYC).", "a reference gas, relaxed in RPBE in VASP, with its vibrations, 2 runs (2 to 8 atoms): 90 to 338 s each on 16 vCPUs (AMD EPYC).", "a reference gas, relaxed in r²SCAN+rVV10 in VASP, with its vibrations, 2 runs (2 to 8 atoms): 550 to 2,376 s each on 16 vCPUs (AMD EPYC).", "single points in r²SCAN and r²SCAN+rVV10 in VASP, with Bader charges by critic2, and r²SCAN's levels on the fine mesh, 3 runs (108 to 109 atoms): 1,975 to 2,389 s each on 32 vCPUs (AMD EPYC).", "a PBEsol single point in VASP, on the coarse mesh, 3 runs (108 to 109 atoms): 566 to 727 s each on 16 vCPUs (AMD EPYC, Intel Xeon).", "a RPBE single point in VASP, on the coarse mesh, 3 runs (108 to 109 atoms): 862 to 1,063 s each on 16 vCPUs (AMD EPYC, Intel Xeon).", "a search for forms and paths with the learned potential PET-MAD-S 1.6, which only proposes structures (109 atoms): 717 s on 8 vCPUs (AMD EPYC).", "a search for forms and paths with the learned potential PET-OMat-S 1.0, which only proposes structures (109 atoms): 467 s on 8 vCPUs (Intel Xeon).", "the choice of the next runs, with any further paths from the learned potential PET-MAD-S 1.6, 3 runs: 2 to 3 s each on 4 vCPUs (AMD EPYC).", "a r²SCAN single point in VASP, to screen a proposed structure, 4 runs (109 atoms): 602 to 1,680 s each on 16 vCPUs (AMD EPYC).", "a r²SCAN relaxation in VASP, with the guest's force constants (109 atoms): 2,111 s on 32 vCPUs (AMD EPYC).", "a r²SCAN search for a saddle in VASP, with the guest's force constants and a descent to its ends (109 atoms): 6,609 s on 32 vCPUs (Intel Xeon).", "PBEsol single points in VASP, with and without spin, 2 runs (109 atoms): 1,858 to 2,921 s each on 16 vCPUs (AMD EPYC)."]}